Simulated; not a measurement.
{"formula": "Cs2KLuAs2", "space_group": "Ibam", "property": "Bader charges", "method": {"name": "r²SCAN+rVV10, with Bader's analysis of the density", "program": "our DFT code", "known_error": "In our tests on over 100 crystals, our DFT code's and VASP's mean charges of an element differed by 0.01 e in the median, and by about 0.3 e at most, in perchlorates, where our DFT code's match a calculation with all the electrons."}, "notes": ["A Bader charge is not an oxidation state: in a salt it's usually smaller, and in an alloy it also counts how the atoms share the space.", "Our own script averages the atoms' charges, and gives any maximum of the density on a bond between two like atoms of a non-metal or metalloid to those atoms.", "The remaining notes are on the crystal's structure and ground state.", "The gap in r²SCAN+rVV10 is typically 20 to 30% too narrow, by our tests."], "values": {"mean_charges_e": {"Cs": 0.7, "K": 0.72, "Lu": 1.65, "As": -1.89}, "mean_basin_volumes_Å3": {"Cs": 42.7, "K": 21.7, "Lu": 17.9, "As": 48.7}}, "structure": {"cell": {"a": 7.663, "b": 16.223, "c": 7.161}, "sites": [["Cs", "8j", 0.2271, 0.1834, 0], ["K", "4a", 0, 0, 0.25], ["Lu", "4b", 0.5, 0, 0.25], ["As", "8j", 0.1959, 0.4073, 0]], "relaxed_in": "r²SCAN+rVV10", "starting_structure": "a guess, made by putting other elements into another crystal's structure, and relaxing or resizing it with learned potentials"}, "ground_state": {"method": "r²SCAN+rVV10", "program": "our DFT code", "energy_above_hull_meV_per_atom": 0, "magnetic_order": "none"}, "run_times": {"this_property": ["Our DFT code, r²SCAN+rVV10 single point with Bader charges (12 atoms, 96 k-points): 55 s on 4 vCPUs (Intel Xeon)."]}}